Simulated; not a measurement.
{"subject": "Segregation of Ta to the (20-21)[1-210] symmetric tilt boundary of Ru (hcp)", "series": ["Guests at the (20-21)[1-210] symmetric tilt boundary of Ru (hcp), in which the guest changes", "Ta at the grain boundaries of Ru (hcp), in which the boundary changes", "Ta at the (20-21)[1-210] symmetric tilt boundary of hcp metals, in which the host changes"], "method": "Plane-wave PAW r²SCAN, at a cutoff of 450 eV, with no spin–orbit coupling, zero-point energy or entropy. The periodic cell has 132 sites and one guest for every 0.72 nm² of the boundary, 8.1 Å from its images. Its size is fixed, and its second boundary, whose atoms are held, is 12.5 Å away. The learned potential PET-MAD proposed forms at the boundary from 23 starts. r²SCAN relaxed 7 of those forms, mostly the likeliest to be lowest. The perfect crystal, in a cell of 96 sites, was searched likewise. The starts had the guest both on sites and in holes, and an atom that it replaces goes to the perfect crystal. A guest beside a vacancy wasn't tried, and a large one may lie lower there. Relaxations ran to 0.015 eV/Å, looser than the program's default, on 5 k-points with a Gaussian smearing of 0.25 eV. Each energy is a single point on 33 k-points, at a smearing of 0.15 eV, with a search for lower electronic states, extrapolated to no smearing. In those the program solves a few k-points and interpolates to the rest, which isn't its default, and the search's trials take a coarser mesh. The other cells' meshes are about as dense. The other methods are such single points on r²SCAN's lowest structures, scaled to their own volume of Ru: PBEsol (360 eV, lengths × 0.9954) and RPBE (360 eV, lengths × 1.0116). Neighbours are an element's atoms up to 1.25 times as far as its nearest. A segregation energy is a form's energy less that of the guest's lowest form in the perfect crystal, so a negative one means that the boundary binds it. Whether the guest would dissolve or precipitate isn't tested.", "known_errors": "In our tests on 14 cases in metals, twice the area moved the lowest segregation energy by 0.04 eV on average (6% of the mean size, and at most 0.20 eV), and the change in the work of separation by 0.05 eV on average (5% of the mean size, and at most 0.39 eV). Harder searches on other potentials found a form over 0.05 eV lower, in the bulk or at the boundary, in none of 40 random cases, and on the faces in 1 of 40.", "lab_check": "This sort missed its lab check, of segregation energies in metals. Differences between guests' enthalpies in one metal were off by 0.43 eV, or 139% of their measured size. The median of three of our higher-energy boundaries stood for a polycrystal. Ours is the lowest site's energy at 0 K, while a measurement is made hot, and averages over many sites.", "clean_boundary": {"method": "r²SCAN", "crystal": "hcp", "disorientation_deg": 30.73, "energy_J_m2": 1.03, "excess_volume_A": 0.12, "work_of_separation_J_m2": 5.5, "roomiest_hole_radius_A": 2.03, "roomiest_hole_radius_in_the_bulk_A": 1.89, "repeat_in_coincidence_cells": 1, "found_by": "A search of 1,447 trials on interatomic potentials, ranked by the learned PET-MAD, varied the grains' slide, the boundary's number of atoms and its repeat, at the crystal's composition. r²SCAN relaxed the lowest candidates, and this is the lowest of those that ended soundly, or the simplest that ties with it."}, "in_the_perfect_crystal": [{"form": "in place of Ru", "r²SCAN": {"site_without_the_guest": {"neighbours": "12 Ru at a mean 2.67 Å", "Voronoi_volume_A3": 13.5}, "guest_to_neighbours_A": {"Ru": [2.68, 2.68, 2.68, 2.68, 2.68, 2.68, 2.74, 2.74, 2.74, 2.74, 2.74, 2.74]}, "guest_Voronoi_volume_A3": 14.0, "largest_move_of_the_host_A": 0.03, "guest_Bader_charge_e": 1.4}}], "at_the_boundary": [{"form": "in place of Ru, on the plane (the roomiest site)", "such_places_per_nm2": 4.18, "r²SCAN": {"site_without_the_guest": {"neighbours": "12 Ru at a mean 2.73 Å", "Voronoi_volume_A3": 14.7}, "guest_to_neighbours_A": {"Ru": [2.69, 2.69, 2.72, 2.73, 2.73, 2.73, 2.78, 2.78, 2.82, 2.82, 2.82, 2.83]}, "guest_Voronoi_volume_A3": 15.1, "largest_move_of_the_host_A": 0.06, "guest_Bader_charge_e": 1.41, "segregation_energy_eV": -0.54}}, {"form": "in place of Ru, 1.3 Å from the plane", "such_places_per_nm2": 8.37, "r²SCAN": {"site_without_the_guest": {"neighbours": "11 Ru at a mean 2.65 Å", "Voronoi_volume_A3": 13.9}, "guest_to_neighbours_A": {"Ru": [2.63, 2.65, 2.65, 2.7, 2.71, 2.71, 2.71, 2.71, 2.72, 2.8, 2.8]}, "guest_Voronoi_volume_A3": 14.7, "largest_move_of_the_host_A": 0.11, "guest_Bader_charge_e": 1.41, "segregation_energy_eV": -0.13}}, {"form": "in place of Ru, 2.2 Å from the plane", "such_places_per_nm2": 8.37, "r²SCAN": {"site_without_the_guest": {"neighbours": "12 Ru at a mean 2.67 Å", "Voronoi_volume_A3": 13.5}, "guest_to_neighbours_A": {"Ru": [2.65, 2.65, 2.67, 2.68, 2.69, 2.69, 2.69, 2.73, 2.73, 2.75, 2.75, 2.77]}, "guest_Voronoi_volume_A3": 14.0, "largest_move_of_the_host_A": 0.05, "guest_Bader_charge_e": 1.39, "segregation_energy_eV": -0.08}}, {"form": "in place of Ru, 2.4 Å from the plane", "such_places_per_nm2": 8.37, "r²SCAN": {"site_without_the_guest": {"neighbours": "12 Ru at a mean 2.69 Å", "Voronoi_volume_A3": 13.7}, "guest_to_neighbours_A": {"Ru": [2.63, 2.64, 2.65, 2.65, 2.72, 2.72, 2.73, 2.73, 2.79, 2.79, 2.81, 2.81]}, "guest_Voronoi_volume_A3": 14.2, "largest_move_of_the_host_A": 0.07, "guest_Bader_charge_e": 1.39, "segregation_energy_eV": -0.07}}, {"form": "in place of Ru, 3.5 Å from the plane", "such_places_per_nm2": 8.37, "r²SCAN": {"site_without_the_guest": {"neighbours": "12 Ru at a mean 2.67 Å", "Voronoi_volume_A3": 13.5}, "guest_to_neighbours_A": {"Ru": [2.67, 2.67, 2.68, 2.68, 2.68, 2.69, 2.69, 2.71, 2.73, 2.73, 2.76, 2.76]}, "guest_Voronoi_volume_A3": 14.0, "largest_move_of_the_host_A": 0.05, "guest_Bader_charge_e": 1.41, "segregation_energy_eV": 0.0}}, {"form": "in place of Ru, 3.4 Å from the plane (the tightest site)", "such_places_per_nm2": 8.37, "r²SCAN": {"site_without_the_guest": {"neighbours": "12 Ru at a mean 2.66 Å", "Voronoi_volume_A3": 13.3}, "guest_to_neighbours_A": {"Ru": [2.64, 2.66, 2.66, 2.68, 2.68, 2.7, 2.7, 2.71, 2.71, 2.72, 2.73, 2.73]}, "guest_Voronoi_volume_A3": 13.8, "largest_move_of_the_host_A": 0.05, "guest_Bader_charge_e": 1.39, "segregation_energy_eV": 0.12}}], "lowest_form": {"segregation_energy_eV": {"r²SCAN": -0.54, "PBEsol": -0.57, "RPBE": -0.51}, "agreement": "The methods agree on the sign. In r²SCAN, PBEsol and RPBE the boundary binds the guest. They span 0.06 eV, or 11% of the largest."}, "cohesion": {"method": "The cell is parted at the weakest cut that was found for the clean boundary (others may be as weak) by 13 Å of vacuum, with a dipole correction, and relaxed. The change in the work of separation is the guest's energy on the faces less that in its lowest form at the boundary (Rice and Wang's measure), so a positive one strengthens it and a negative one embrittles it. This is ideal brittle parting, with no plasticity, and it matters only as far as the guest gathers there. r²SCAN relaxed 3 of the potential's forms on the faces.", "lab_check": "This sort passed its lab check, of the sign of a guest's effect on cohesion in metals. Most of those measurements are loose, and the size of the change is unchecked.", "doubts": ["Some of these results are doubtful; see the notes after them."], "with_the_guest_in_its_lowest_form_on_or_just_under_either_face": {"form": "in place of Ru, 2.1 Å beneath the outermost plane of a face", "r²SCAN": {"site_without_the_guest": {"neighbours": "12 Ru at a mean 2.65 Å", "Voronoi_volume_A3": 13.1}, "guest_to_neighbours_A": {"Ru": [2.56, 2.62, 2.62, 2.65, 2.66, 2.68, 2.7, 2.7, 2.73, 2.73, 2.78, 2.79]}, "guest_Voronoi_volume_A3": 13.6, "largest_move_of_the_host_A": 0.09, "guest_Bader_charge_e": 1.46, "change_in_work_function_eV": -0.02, "segregation_energy_eV": -0.45}, "change_in_work_of_separation_eV_per_guest": {"r²SCAN": 0.08, "PBEsol": 0.14, "RPBE": 0.1}, "at_this_coverage": {"r²SCAN": {"J_m2": 0.02, "percent_of_the_clean_work": 0.3}}, "agreement": "The methods agree on the sign. In r²SCAN, PBEsol and RPBE it raises the work of separation of the boundary. They span 0.06 eV, or 43% of the largest."}, "with_the_guest_left_where_that_cut_finds_it": {"form": "in place of Ru, in the outermost plane of a face", "r²SCAN": {"site_without_the_guest": {"neighbours": "8 Ru at a mean 2.63 Å"}, "guest_to_neighbours_A": {"Ru": [2.63, 2.64, 2.7, 2.7, 2.7, 2.71, 2.71, 2.71]}, "largest_move_of_the_host_A": 0.04, "guest_Bader_charge_e": 1.19, "change_in_work_function_eV": -0.11, "segregation_energy_eV": -0.34}, "change_in_work_of_separation_eV_per_guest": {"r²SCAN": 0.19, "PBEsol": 0.13, "RPBE": 0.26}, "at_this_coverage": {"r²SCAN": {"J_m2": 0.04, "percent_of_the_clean_work": 0.8}}, "agreement": "The methods agree on the sign. In r²SCAN, PBEsol and RPBE it raises the work of this parting, which isn't the easiest. They span 0.13 eV, or 50% of the largest."}, "notes_on_the_results": {"doubts": ["In r²SCAN, on the faces, the cell without the guest is magnetic, which may be an artefact."]}}, "structure": {"about": "The lowest form at the boundary, relaxed in r²SCAN, in Å, from the guest outwards. The boundary is normal to z.", "cell": [[8.112, 0.0, 0.0], [-4.056, 8.84, 0.0], [0.0, 0.0, 25.071]], "atoms": "Ta 0.00 0.00 0.00; Ru -2.69 0.04 0.00; Ru 2.69 0.04 0.00; Ru -1.37 2.35 0.00; Ru 1.38 2.35 0.00; Ru 0.01 -2.46 1.19; Ru 0.00 -2.46 -1.18; Ru 0.00 1.67 -2.22; Ru 0.01 1.68 2.22; Ru -1.36 -0.58 2.40; Ru -1.36 -0.58 -2.40; Ru 1.37 -0.58 -2.40; Ru 1.37 -0.58 2.40; Ru -2.69 -2.43 1.18; Ru -2.70 -2.44 -1.18; Ru 2.70 -2.43 1.18; Ru 2.70 -2.44 -1.18; Ru -2.69 1.66 -2.20; Ru -2.69 1.67 2.20; Ru 2.70 1.66 -2.20; Ru 2.71 1.67 2.20; Ru 0.00 4.16 -1.34; Ru 0.00 4.16 1.34; Ru -4.05 2.31 0.00; Ru 4.06 -0.58 -2.37; Ru 4.06 -0.57 2.37; Ru -1.35 -3.05 3.40; Ru -1.35 -3.05 -3.40; Ru 1.36 -3.05 3.40; Ru 1.36 -3.05 -3.40; Ru -1.35 1.07 -4.49; Ru -1.35 1.07 4.49; Ru 1.36 1.07 -4.49; Ru 1.36 1.07 4.49; Ru 0.00 -1.19 4.66; Ru 0.00 -1.19 -4.66; Ru -2.70 4.17 1.34; Ru -2.70 4.16 -1.35; Ru -1.35 3.53 -3.53; Ru -1.35 3.53 3.53; Ru 1.36 3.53 -3.53; Ru 1.36 3.53 3.53; Ru -2.70 -1.19 4.67; Ru -2.70 -1.19 -4.67; Ru 2.71 -1.19 -4.67; Ru 2.71 -1.19 4.67; Ru 4.06 -3.04 -3.39; Ru 4.06 -3.03 3.39; Ru -4.05 1.06 -4.49; Ru -4.05 1.06 4.49; Ru -4.05 3.52 3.52; Ru -4.05 3.51 -3.52; Ru 0.00 2.91 -5.81; Ru 0.00 2.91 5.81; Ru 0.01 -3.67 5.62; Ru 0.01 -3.68 -5.62; Ru 0.01 0.45 -6.73; Ru 0.01 0.45 6.73; Ru -5.40 4.17 1.35; Ru -5.41 4.16 -1.35; Ru -2.70 2.91 -5.81; Ru -2.70 2.91 5.81; Ru 2.71 2.91 -5.81; Ru 2.71 2.91 5.81; Ru 2.71 -3.67 5.63; Ru 2.71 -3.68 -5.63; Ru -2.70 0.45 -6.74; Ru -2.70 0.45 6.74; Ru 2.71 0.45 -6.74; Ru 2.71 0.45 6.74; Ru -1.35 -1.81 6.93; Ru -1.35 -1.81 -6.93; Ru 1.36 -1.81 -6.93; Ru 1.36 -1.81 6.93; Ru 4.06 -1.81 -6.92; Ru 4.06 -1.81 6.92; Ru -1.35 2.29 -8.06; Ru -1.35 2.29 8.06; Ru 1.35 2.29 -8.06; Ru 1.36 2.29 8.06; Ru 5.41 -3.68 -5.63; Ru 5.41 -3.68 5.63; Ru -1.35 -4.30 7.88; Ru -1.35 -4.30 -7.88; Ru 1.36 -4.30 7.88; Ru 1.36 -4.30 -7.88; Ru -1.35 -0.17 -9.02; Ru -1.35 -0.17 9.02; Ru 1.36 -0.17 -9.02; Ru 1.36 -0.17 9.02; Ru -4.05 2.29 8.06; Ru -4.05 2.29 -8.06; Ru 0.01 -2.45 9.15; Ru 0.00 -2.45 -9.15; Ru -2.70 -2.45 9.15; Ru -2.70 -2.45 -9.15; Ru 4.06 -4.30 -7.88; Ru 4.06 -4.30 7.88; Ru 2.71 -2.45 9.15; Ru 2.71 -2.45 -9.15; Ru 4.06 -0.17 -9.02; Ru 4.06 -0.17 9.02; Ru 0.00 1.68 -10.33; Ru 0.00 1.68 10.33; Ru -2.70 1.68 -10.33; Ru -2.70 1.68 10.33; Ru 2.71 1.68 -10.33; Ru 2.71 1.68 10.33; Ru -1.35 3.93 -10.17; Ru -1.35 3.93 10.17; Ru 1.36 3.93 10.17; Ru 1.36 3.93 -10.17; Ru 0.01 -0.81 -11.20; Ru 0.01 -0.81 11.20; Ru -2.70 -0.81 -11.20; Ru -2.70 -0.81 11.20; Ru 2.71 -0.81 -11.20; Ru 2.71 -0.81 11.20; Ru -4.05 3.93 -10.17; Ru -4.05 3.93 10.17; Ru -1.35 -3.05 11.36; Ru -1.35 -3.05 -11.36; Ru 1.36 -3.05 11.36; Ru 1.36 -3.05 -11.36; Ru 4.06 -3.05 11.36; Ru 4.06 -3.05 -11.36; Ru -1.35 1.06 -12.54; Ru 1.36 1.06 -12.54; Ru 0.01 3.33 -12.54; Ru -4.05 1.06 -12.54; Ru -2.70 3.33 -12.54; Ru -5.40 3.33 -12.54"}, "run_times": ["relaxations with the learned potential PET-MAD, which propose the guest's sites, 3 runs (96 to 132 atoms): 59 to 277 s each on 16 vCPUs (AMD EPYC).", "r²SCAN relaxation, 13 runs (96 to 132 atoms): 79 to 644 s each on 8 vCPUs (AMD EPYC, Intel Xeon).", "r²SCAN single point, with a search for lower electronic states, in the DFT code, 2 runs (96 atoms): 659 to 825 s each on 8 vCPUs (AMD EPYC).", "PBEsol stresses of the perfect crystal, for its lattice, in the DFT code (2 atoms): 13 s on 16 vCPUs (AMD EPYC).", "PBEsol single point, with a search for lower electronic states, in the DFT code, 2 runs (96 atoms): 295 to 528 s each on 8 vCPUs (AMD EPYC).", "RPBE stresses of the perfect crystal, for its lattice, in the DFT code (2 atoms): 13 s on 16 vCPUs (AMD EPYC).", "RPBE single point, with a search for lower electronic states, in the DFT code, 2 runs (96 atoms): 255 to 564 s each on 8 vCPUs (AMD EPYC).", "r²SCAN single point, with a search for lower electronic states, in the DFT code, 7 runs (132 atoms): 648 to 1,171 s each on 16 vCPUs (AMD EPYC, Intel Xeon).", "PBEsol single point, with a search for lower electronic states, in the DFT code (132 atoms): 575 s on 16 vCPUs (Intel Xeon).", "PBEsol single point, with a search for lower electronic states, in the DFT code, 4 runs (132 atoms): 21 to 32 s each on one H200.", "RPBE single point, with a search for lower electronic states, in the DFT code (132 atoms): 567 s on 16 vCPUs (Intel Xeon).", "RPBE single point, with a search for lower electronic states, in the DFT code, 4 runs (132 atoms): 25 to 38 s each on one H200.", "r²SCAN relaxation (132 atoms): 428 s on 16 vCPUs (AMD EPYC).", "r²SCAN relaxation, 4 runs (132 atoms): 14 to 16 s each on one H200.", "r²SCAN single point, with a search for lower electronic states, in the DFT code, in which at least one calculation stopped for want of memory (132 atoms): 4,248 s on 16 vCPUs (AMD EPYC).", "r²SCAN single point, with a search for lower electronic states, in the DFT code, 3 runs (132 atoms): 158 to 178 s each on one H200."]}